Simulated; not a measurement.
{"material": "Fd-3m Ge(110) on Pm-3m Ca₃BiN(110)", "family": "junctions of semiconductors and insulators", "design": {"substrate": "Ca3BiN", "film": "Ge", "fit": 1}, "method": "One abrupt interface between two stoichiometric slabs in vacuum, at 0 K, with the film strained to the substrate. Indices are on the axes of each space group's standard setting. Each crystal was relaxed beforehand in r²SCAN+rVV10 in VASP. The learned potential PET-MAD ranked its faces and endings, and with D3 chose the arrangement, and but for magnetic metals and some other magnets set the film's thinning and inner displacements and each slab's far face, which DFT holds as they are. r²SCAN+rVV10 in our DFT code (PAW, 480 eV, dipole correction) relaxed up to 6 Å on each side of the interface, and the same atoms of each slab alone, for up to three pairs of endings. The values are those of the pair with the highest work of separation less the cost of its two cuts, which is the potential's less what the bare slabs gain in DFT. Band edges are those of the unstrained bulk crystals in HSE06, plus any spin–orbit shift, lined up by the atoms' potentials in each slab's middle, and followed to the interface along any field there. The spin–orbit shifts of Ca₃BiN are HSE06's own, on that build. They're how far the whole zone's edges move, against the mean potential, when the coupling is turned on. The spin–orbit shifts of Ge are from r²SCAN in VASP. A bare slab's levels follow its field only until a band edge reaches the Fermi level, but the dipole follows it all the way, as the joined cell's levels do.", "check_against_measurements": {"summary": "The valence offsets were compared with published measurements on 103 pairs, whatever face was measured, and the conduction offsets on 40, many of them derived from measured gaps. They were 0.91 and 0.93 eV off (root mean square). Half of the valence offsets were within 0.38 eV, but 19 missed by over 1 eV, and the worst by 3.9 eV. Sorted afterwards, those with a face that is said to be made neutral by a partly filled plane, or with a warning of a field, did no better than predicting no change, and those with a gap of over 6 eV were about 1.2 eV off. The work and the dipole are unchecked. About a fifth of the library was added after this comparison: most of its magnets, ordered alloys and semimetals, every crystal of over 24 atoms, and those with Pr, Nd or a noble gas.", "properties": {"valence offset": {"bar": "missed, with a mean error in a change of 0.92 eV, against a bar of 0.35 and 1.76 for predicting no change", "least_change_taken_as_resolved": "0.95 eV"}, "conduction offset": {"bar": "missed, with a mean error in a change of 0.70 eV, against a bar of 0.35 and 1.42 for predicting no change", "least_change_taken_as_resolved": "0.95 eV"}}}, "known_limit": "Our DFT code often warns that a k-mesh, which is shifted off Γ, lacks the crystal's symmetry. For 107 bulk crystals with that warning, the HSE06 gaps were within 0.1 eV of VASP's. Its effect on the slabs is untested.", "warnings": ["Nothing tests how far the two crystals would react in time, or whether this interface could be grown. Other faces, endings or oxygen contents can give very different values."], "caution": "Some of these results are doubtful; see the notes after them.", "substrate": {"formula": "Ca3BiN", "space_group": "Pm-3m", "lattice_lengths_A": [4.877, 4.877, 4.877], "face": "(110)", "cells_in_the_ending": 1, "outer_planes_before_relaxing": "Ca, CaBiN at 1.7 Å (the cut goes through a plane of Ca₂, and leaves it partly filled, with Ca)", "on_the_relaxed_bare_face": "each element's outermost atom lies at a depth of 0.0 Å for Ca, 1.3 Å for Bi and 1.4 Å for N", "hse06_gap_eV": 0.6, "r2scan_rvv10_gap_without_spin_orbit_coupling_eV": 0.7, "spin_orbit_coupling_included": true, "bare_ionisation_energy_eV": 1.73, "bare_electron_affinity_eV": 1.13}, "film": {"formula": "Ge", "space_group": "Fd-3m", "lattice_lengths_A": [5.658, 5.658, 5.658], "face": "(110)", "cells_in_the_ending": 1, "outer_planes_before_relaxing": "Ge₂, Ge₂ at 2.0 Å", "note": "The lattice lengths are the unstrained crystal's, and the bare levels the strained film's.", "hse06_gap_eV": 0.67, "r2scan_rvv10_gap_without_spin_orbit_coupling_eV": 0.44, "spin_orbit_coupling_included": true, "bare_ionisation_energy_eV": 4.7, "bare_electron_affinity_eV": 4.03}, "fit": "3 cells of Ge(110) on 2 of Ca₃BiN(110), with [1-1-2] along [1-10], in 67.3 Å² and 142 atoms; the film is strained by −0.5% and −0.5% in the plane and +0.5% along its normal", "values": {"valence_offset_eV": 0.07, "conduction_offset_eV": 0.14, "work_of_separation_J_per_m2": 1.31, "shortest_distance_across_A": 1.92, "interface_dipole_eV": 3.0, "alignment": "between types I and II, as the two valence edges are nearly level"}, "standard_errors": {}, "definitions": {"valence_offset_eV": "The film's valence edge less the substrate's.", "conduction_offset_eV": "The film's conduction edge less the substrate's.", "work_of_separation_J_per_m2": "The energy to part the interface into two relaxed slabs, with the film still strained.", "shortest_distance_across_A": "The shortest distance between an atom of the substrate and one of the film.", "interface_dipole_eV": "How far joining raises the film's levels against the substrate's, from where a common vacuum level puts them."}, "search": ["the learned potential PET-MAD, with D3's dispersion, relaxed 32 placings, and has a work of separation of 1.38 J/m² for this one", "Ca₃BiN ends, before relaxing and in one cell of its face, in Ca, CaBiN at 1.7 Å (the cut goes through a plane of Ca₂, and leaves it partly filled, with Ca)", "Ge ends, before relaxing and in one cell of its face, in Ge₂, Ge₂ at 2.0 Å", "the far face of Ge, away from the interface, is capped with hydrogen, which the count of atoms includes"], "other_endings": [], "bonding": "shortest distance across 1.92 Å (Ge–N, the film's atom first); contacts within 1.17 times their covalent radii and 0.7 Å of both atoms' shortest: Ge–N 1.5 per nm² at 1.92 Å, Ge–Ca 13.4 per nm² at 2.78–3.39 Å, Ge–Bi 3.0 per nm² at 2.97–2.98 Å", "structure": {"cell_A": [[0.0, 6.897, 0.0], [-9.754, 0.0, 0.0], [0.0, 0.0, 60.48]], "symbols": "Ca Ca Bi N Ca Ca Ca Bi N Ca Ca Ca Bi N Ca Ca Ca Bi N Ca Ca Ca Bi N Ca Ca Ca Bi N Ca Ca Ca Bi N Ca Ca Ca Bi N Ca Ca Ca Bi N Ca Ca Ca Bi N Ca Ca Ca Bi N Ca Ca Ca Bi N Ca Ca Ca Bi N Ca Ca Ca Bi N Ca Ge Ge Ge Ge Ge Ge Ge Ge Ge Ge Ge Ge Ge Ge Ge Ge Ge Ge Ge Ge Ge Ge H H Ge Ge Ge Ge Ge Ge Ge Ge Ge Ge Ge Ge Ge Ge Ge Ge Ge Ge Ge Ge Ge Ge H H Ge Ge Ge Ge Ge Ge Ge Ge Ge Ge Ge Ge Ge Ge Ge Ge Ge Ge Ge Ge Ge Ge H H", "substrate_atoms": 70, "positions_from_the_learned_potential_A": [[-2.44, 5.34, 7.16], [-4.88, 3.28, 8.47], [-4.88, 6.81, 8.51], [-2.44, 3.6, 8.51], [-2.44, 1.62, 10.04], [-2.44, 5.09, 10.35], [-4.88, 0.01, 11.93], [-4.88, 3.4, 11.94], [-2.44, 0.01, 11.95], [-2.44, 5.17, 13.64], [-2.44, 1.72, 13.64], [-4.88, 3.45, 15.36], [-4.88, 0.0, 15.36], [-2.44, 3.45, 15.36], [-2.44, 1.72, 17.09], [-2.44, 5.17, 17.09], [-4.88, 0.0, 18.81], [-4.88, 3.45, 18.81], [-2.44, 0.0, 18.81], [-2.44, 5.17, 20.53], [-2.44, 1.72, 20.53], [-4.88, 3.45, 22.26], [-4.88, 0.0, 22.26], [-2.44, 3.45, 22.26], [-2.44, 1.72, 23.98], [-2.44, 5.17, 23.98], [-4.88, 0.01, 25.63], [-4.84, 3.42, 25.69], [-2.45, 6.87, 25.77], [-2.49, 5.07, 27.36], [-2.5, 1.6, 27.56], [-5.0, 3.31, 29.38], [-4.96, 6.87, 29.14], [-2.37, 3.54, 29.2], [-2.39, 5.61, 30.7], [-7.32, 5.34, 7.16], [-9.75, 3.28, 8.47], [-0.0, 6.81, 8.51], [-7.32, 3.6, 8.51], [-7.31, 1.62, 10.04], [-7.31, 5.09, 10.35], [-9.75, 0.01, 11.93], [-0.0, 3.4, 11.94], [-7.32, 0.01, 11.95], [-7.32, 5.17, 13.64], [-7.32, 1.72, 13.64], [0.0, 3.45, 15.36], [0.0, 0.0, 15.36], [-7.32, 3.45, 15.36], [-7.32, 1.72, 17.09], [-7.32, 5.17, 17.09], [0.0, 0.0, 18.81], [0.0, 3.45, 18.81], [-7.32, 0.0, 18.81], [-7.32, 5.17, 20.53], [-7.32, 1.72, 20.53], [0.0, 3.45, 22.26], [0.0, 0.0, 22.26], [-7.32, 3.45, 22.26], [-7.32, 1.72, 23.98], [-7.32, 5.17, 23.98], [-9.74, 6.89, 25.68], [-0.03, 3.41, 25.65], [-7.3, 6.89, 25.64], [-7.23, 5.11, 27.33], [-7.24, 1.63, 27.49], [-9.68, 3.29, 28.91], [-9.65, 6.76, 29.05], [-7.32, 3.47, 28.88], [-7.67, 4.64, 30.77], [-9.62, 2.51, 52.08], [-8.79, 0.24, 52.08], [-9.61, 5.98, 50.1], [-2.3, 5.97, 50.1], [-9.61, 2.53, 48.09], [-8.8, 0.22, 48.09], [-9.61, 5.98, 46.08], [-8.8, 3.67, 46.08], [-9.61, 2.53, 44.07], [-8.8, 0.22, 44.07], [-9.61, 5.98, 42.06], [-2.3, 5.97, 42.06], [-9.61, 2.53, 40.05], [-8.8, 0.22, 40.05], [-9.61, 5.98, 38.04], [-8.8, 3.67, 38.04], [-9.63, 2.55, 36.03], [-8.81, 0.22, 35.99], [-9.54, 6.05, 33.88], [-2.24, 5.98, 33.85], [-9.64, 2.67, 31.83], [-8.65, 0.43, 31.8], [-9.09, 3.26, 53.32], [-9.32, 6.38, 53.32], [-3.11, 4.81, 52.08], [-2.29, 2.53, 52.08], [-3.1, 1.38, 50.1], [-5.55, 1.37, 50.1], [-3.1, 4.83, 48.09], [-2.3, 2.52, 48.09], [-3.11, 1.38, 46.08], [-2.3, 5.97, 46.08], [-3.11, 4.83, 44.07], [-2.3, 2.52, 44.07], [-3.11, 1.38, 42.06], [-5.55, 1.37, 42.06], [-3.11, 4.83, 40.05], [-2.3, 2.52, 40.05], [-3.11, 1.38, 38.04], [-2.3, 5.97, 38.04], [-3.07, 4.91, 35.98], [-2.32, 2.55, 36.08], [-3.13, 1.53, 34.03], [-5.57, 1.37, 34.01], [-2.97, 3.68, 32.77], [-2.26, 2.41, 30.74], [-2.59, 5.56, 53.32], [-2.82, 1.79, 53.32], [-6.37, 0.22, 52.08], [-5.54, 4.83, 52.08], [-6.35, 3.68, 50.1], [-8.8, 3.67, 50.1], [-6.35, 0.23, 48.09], [-5.55, 4.82, 48.09], [-6.36, 3.68, 46.08], [-5.55, 1.37, 46.08], [-6.36, 0.23, 44.07], [-5.55, 4.82, 44.07], [-6.36, 3.68, 42.06], [-8.8, 3.67, 42.06], [-6.36, 0.23, 40.05], [-5.55, 4.82, 40.05], [-6.36, 3.68, 38.04], [-5.55, 1.37, 38.04], [-6.37, 0.21, 36.02], [-5.55, 4.8, 36.02], [-6.45, 3.65, 34.05], [-8.91, 3.66, 33.96], [-6.02, 0.1, 31.9], [-5.25, 4.54, 32.14], [-5.84, 0.96, 53.32], [-6.07, 4.09, 53.32]], "relaxed_positions_A": [[-2.44, 5.34, 7.16], [-4.88, 3.28, 8.47], [-4.88, 6.81, 8.51], [-2.44, 3.6, 8.51], [-2.44, 1.62, 10.04], [-2.44, 5.09, 10.35], [-4.88, 0.01, 11.93], [-4.88, 3.4, 11.94], [-2.44, 0.01, 11.95], [-2.44, 5.17, 13.64], [-2.44, 1.72, 13.64], [-4.88, 3.45, 15.36], [-4.88, 0.0, 15.36], [-2.44, 3.45, 15.36], [-2.44, 1.72, 17.09], [-2.44, 5.17, 17.09], [-4.88, 0.0, 18.81], [-4.88, 3.45, 18.81], [-2.44, 0.0, 18.81], [-2.44, 5.17, 20.53], [-2.44, 1.72, 20.53], [-4.88, 3.45, 22.26], [-4.88, 0.0, 22.26], [-2.44, 3.45, 22.26], [-2.44, 1.72, 23.98], [-2.44, 5.17, 23.98], [-4.89, 0.0, 25.65], [-4.84, 3.43, 25.69], [-2.45, 6.88, 25.78], [-2.48, 5.06, 27.38], [-2.5, 1.6, 27.56], [-5.03, 3.3, 29.38], [-4.97, 6.86, 29.16], [-2.37, 3.55, 29.2], [-2.38, 5.6, 30.71], [-7.32, 5.34, 7.16], [-9.75, 3.28, 8.47], [-0.0, 6.81, 8.51], [-7.32, 3.6, 8.51], [-7.31, 1.62, 10.04], [-7.31, 5.09, 10.35], [-9.75, 0.01, 11.93], [-0.0, 3.4, 11.94], [-7.32, 0.01, 11.95], [-7.32, 5.17, 13.64], [-7.32, 1.72, 13.64], [0.0, 3.45, 15.36], [0.0, 0.0, 15.36], [-7.32, 3.45, 15.36], [-7.32, 1.72, 17.09], [-7.32, 5.17, 17.09], [0.0, 0.0, 18.81], [0.0, 3.45, 18.81], [-7.32, 0.0, 18.81], [-7.32, 5.17, 20.53], [-7.32, 1.72, 20.53], [0.0, 3.45, 22.26], [0.0, 0.0, 22.26], [-7.32, 3.45, 22.26], [-7.32, 1.72, 23.98], [-7.32, 5.17, 23.98], [-9.74, 6.9, 25.7], [-0.03, 3.42, 25.66], [-7.3, 6.89, 25.64], [-7.25, 5.11, 27.35], [-7.24, 1.63, 27.49], [-9.66, 3.26, 28.94], [-9.64, 6.76, 29.1], [-7.32, 3.46, 28.89], [-7.67, 4.66, 30.77], [-9.63, 2.56, 52.08], [-8.8, 0.28, 52.07], [-9.62, 6.02, 50.09], [-2.31, 6.01, 50.09], [-9.62, 2.57, 48.08], [-8.81, 0.26, 48.08], [-9.62, 6.02, 46.07], [-8.81, 3.71, 46.07], [-9.62, 2.57, 44.06], [-8.81, 0.26, 44.06], [-9.62, 6.02, 42.05], [-2.31, 6.01, 42.05], [-9.62, 2.57, 40.04], [-8.81, 0.26, 40.04], [-9.62, 6.02, 38.03], [-8.81, 3.71, 38.03], [-9.63, 2.58, 36.03], [-8.82, 0.27, 35.98], [-9.55, 6.09, 33.87], [-2.25, 6.02, 33.86], [-9.67, 2.75, 31.84], [-8.64, 0.52, 31.82], [-9.1, 3.3, 53.31], [-9.33, 6.43, 53.31], [-3.13, 4.86, 52.08], [-2.3, 2.58, 52.07], [-3.11, 1.42, 50.09], [-5.56, 1.41, 50.09], [-3.12, 4.87, 48.08], [-2.31, 2.56, 48.08], [-3.12, 1.42, 46.07], [-2.31, 6.01, 46.07], [-3.12, 4.87, 44.06], [-2.31, 2.56, 44.06], [-3.12, 1.42, 42.05], [-5.56, 1.41, 42.05], [-3.12, 4.87, 40.04], [-2.31, 2.56, 40.04], [-3.12, 1.42, 38.03], [-2.31, 6.01, 38.03], [-3.08, 4.93, 35.98], [-2.31, 2.59, 36.09], [-3.18, 1.54, 34.08], [-5.6, 1.38, 34.03], [-3.0, 3.7, 32.75], [-2.28, 2.42, 30.75], [-2.6, 5.6, 53.31], [-2.83, 1.83, 53.31], [-6.38, 0.26, 52.08], [-5.55, 4.88, 52.07], [-6.37, 3.72, 50.09], [-8.81, 3.71, 50.09], [-6.37, 0.27, 48.08], [-5.56, 4.86, 48.08], [-6.37, 3.72, 46.07], [-5.56, 1.41, 46.07], [-6.37, 0.27, 44.06], [-5.56, 4.86, 44.06], [-6.37, 3.72, 42.05], [-8.81, 3.71, 42.05], [-6.37, 0.27, 40.04], [-5.56, 4.86, 40.04], [-6.37, 3.72, 38.03], [-5.56, 1.41, 38.03], [-6.39, 0.21, 36.03], [-5.55, 4.81, 36.02], [-6.47, 3.65, 34.06], [-8.94, 3.71, 33.98], [-6.03, 0.05, 31.94], [-5.26, 4.51, 32.14], [-5.85, 1.01, 53.31], [-6.08, 4.13, 53.31]], "largest_force_eV_per_A": 0.023}, "notes_on_the_results": {"warnings": ["Ca₃BiN's bare levels, and so the dipole, are those of its partly filled plane, and may be far from a real surface's. So may the line-up, where the crystals hardly bond.", "The joined cell has rearranged, moving an atom of Ge in Ge by 1.4 Å, and another search could end elsewhere.", "The comparison with measurements had no search of the whole zone, and took every spin–orbit shift from r²SCAN, so it doesn't test how the edges of Ca₃BiN are found here."]}, "run_times": ["structure search with the learned potential PET-MAD and D3 (142 atoms): 305 s on 16 vCPUs (AMD EPYC).", "r²SCAN+rVV10 potentials and edges of a bulk crystal in our DFT code, 2 runs (2 to 5 atoms): 3 to 5 s each on 16 vCPUs (AMD EPYC).", "HSE06 band edges of a bulk crystal in our DFT code, 2 runs (2 to 5 atoms): 4 to 7 s each on 16 vCPUs (AMD EPYC).", "r²SCAN+rVV10 relaxation of a slab in our DFT code, 3 runs (70 to 142 atoms): 54 to 401 s each on 16 vCPUs (AMD EPYC).", "r²SCAN+rVV10 single point of a slab in our DFT code, 3 runs (70 to 142 atoms): 32 to 483 s each on 16 vCPUs (AMD EPYC, Intel Xeon).", "HSE06 band edges of Ca₃BiN, at listed points and over the zone, in our DFT code (5 atoms): 8 s on 16 vCPUs (AMD EPYC).", "HSE06 band edges of Ca₃BiN over the zone, without and with spin–orbit coupling, each started from r²SCAN, in our DFT code (5 atoms): 58 s on 16 vCPUs (Intel Xeon).", "HSE06 band edges of Ge, at listed points and over the zone, in our DFT code (2 atoms): 8 s on 16 vCPUs (AMD EPYC)."]}